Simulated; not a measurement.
{"reaction": "WH3(O)Cl + AlH3 → WH4(O) + AlH2Cl", "what": "Exchange of ligands in the gas: Cl on W changes places with H on the Al of AlH3.", "about": "One reaction of two uncharged molecules in the gas. The first is a precursor for atomic layer or chemical vapour deposition, a fragment of one or the product of its earlier exchanges, and the other a co-reactant, etchant, by-product or radical that it may meet. Such reactions run where doses overlap, and are only analogues of those on a surface. The reaction was listed by rule, so the same pair may react faster in another way, and its molecules may never have been made. Each is taken as a monomer, though some, such as BH3 and many of Al's, dimerise. Formulas show which atoms are joined, and no multiple bonds.", "method": {"program": "PySCF 2.15.1, in Gaussian basis sets with density fitting. Elements beyond Kr have scalar-relativistic core potentials, and lighter ones no relativity.", "search": "The learned potential OrbMol-v2 searched each molecule's shapes, conformers and spins. It sought the path from random guesses with the bonds half made, and by drawing the free molecules together, and followed each saddle down on both sides. Isomers of one complex are taken to interconvert freely.", "structures": "The lowest few forms of each molecule and the lowest path's saddles were relaxed in ωB97X-D3(BJ), in def2-TZVP with def2-SVP on C and H. So were that path's intermediates, and the reactants' complex and the deepest one where the potential binds them by over 34 kJ/mol, in one whole spin. That functional also gave the harmonic vibrations (by finite differences), the dipoles, the Mayer bond orders and the Hirshfeld charges, whose free atoms are spherical, spin-restricted Hartree–Fock ones. A structure that is marked as repeated is ωB97X-V's instead, as are its vibrations.", "energies": "Single points on those structures in def2-TZVPD, with no counterpoise correction. ωB97M-V is the main method, and each molecule has the spin that is lowest in it. Open shells are unrestricted, and so is a singlet saddle, pair's complex or molecule with a partly filled d shell, where ωB97X-D3(BJ) finds that lower. Those states were tested for stability only in that functional, from which the others start. The d⁰ molecules of Cr, Ru and Os were tested too, unless a doubt says otherwise, but are taken as open shells only where all four functionals prefer that by 8 kJ/mol or more, since exact exchange favours it. Other singlet molecules are restricted and untested. r²SCAN has no exact exchange, and usually puts barriers too low. Spin–orbit coupling is left out, but for the levels of free O, OH and halogen atoms, which are from separate first-order PBE0 runs in our DFT code.", "CCSD(T)": "On restricted Hartree–Fock orbitals with a frozen core, in def2-TZVPP, plus MP2's change on going to def2-QZVPP. It isn't extrapolated to a complete basis. Transition metals' outer s and p shells, and the d shells of Ga to Br and In to I, are correlated in these valence bases with no counterpoise correction, which overbinds their saddles and complexes (by up to 26 kJ/mol, or 39%, in a few tests in MP2).", "thermal_terms": "Ideal gases at 1 bar, of rigid rotors with unscaled harmonic vibrations, each in one conformer. The entropy of modes under about 100 cm⁻¹ is damped by Grimme's formula. All the methods share these terms.", "rates": "Transition-state theory from the free reactants over each saddle, with Eckart's tunnelling. That is in series with their meeting, as hard spheres 5 Å across, and with the products' parting, by detailed balance with such a meeting (or for a single product, with its falling apart at kT/h). They're forward rates, in the limit of high pressure, with any complex in a steady state. An error of 10 kJ/mol changes one eightfold at 300 °C. The shared entropies' error can be tenfold too, and isn't in the spread."}, "known_errors": ["Against measurements on small molecules, ωB97M-V missed three of our five marks. Its reaction enthalpies are off by 7 kJ/mol on average (8%) in 27 cases with no transition metal, which passed, and by 20 (24%) in 14 with one, which missed. Its 16 rates of abstraction are off threefold on average, which passed. Its 12 other rates are off twentyfold, and their changes between like cases by 106%, which missed. The worst are its only two of transition metals: Ti(NMe2)4 with NH3 is ten million times too slow, for no known reason, and Fe(CO)4 with H2, which changes spin, 20,000 times too fast. Its 20 activation energies are off by 7 kJ/mol (42%), which missed. In that order CCSD(T), which lacks that Ti case, is off by 6%, 16%, elevenfold, eightfold and 21%. Four more cases have no calculated rate. Nearly all the rates are of silanes and germanes, and none is of Mo, W, Ru, Rh or Ir, nor of an exchange between centres, a silylation, an addition to an oxo or a transfer of O.", "In 47 random cases with a rate, most of them small, a separate search from other random starts gave one over ten times higher in 1 (2%), by 300,000 times, and over ten times lower in 2.", "DFT refines only the potential's lowest saddle for a stage, unless that fails. "], "molecules": {"WH3(O)Cl": {"spin": "singlet", "reacting_bonds": ["W–Cl 2.27 Å, order 1.09"], "charges_e": ["W +0.56"], "dipole_D": 1.35, "symmetry_number": 1}, "AlH3": {"spin": "singlet", "reacting_bonds": ["Al–H 1.59 Å, order 0.95"], "charges_e": ["Al +0.49"], "dipole_D": 0.0, "symmetry_number": 6}, "WH4(O)": {"spin": "singlet", "reacting_bonds": ["W–H 1.78 Å, order 0.95"], "charges_e": ["W +0.59"], "dipole_D": 1.81, "symmetry_number": 1}, "AlH2Cl": {"spin": "singlet", "reacting_bonds": ["Al–Cl 2.10 Å, order 1.18"], "charges_e": ["Al +0.52"], "dipole_D": 1.3, "symmetry_number": 2}}, "reaction_enthalpy_at_298_K_kJ_mol": {"ωB97M-V": 28.6, "PW6B95-D3(BJ)": 33.3, "PBE0-D3(BJ)": 33.1, "r²SCAN-D4": 34.7, "CCSD(T)": 34.1, "range": "6.1 kJ/mol, 19% of their mean size", "signs": "agree"}, "of_which_zero_point_kJ_mol": 0.8, "reaction_entropy_at_298_K_J_mol_K": 16.9, "ωB97M-V_reaction_free_energy_at_1_bar_kJ_mol": {"100 °C": 22.3, "200 °C": 20.6, "300 °C": 18.9, "400 °C": 17.2}, "paths": [{"whole_spin": "singlet", "tries": 64, "path": "The lowest found. A lower one may exist.", "stages": [{"no_barrier": "On the potential the free reactants can fall together into the products' complex with no barrier. ωB97X-D3(BJ) single points at 18 places on that approach, from +1 to -178 kJ/mol over those molecules in their lowest spins, show none over 4 kJ/mol, though one between two of them wouldn't show, and that functional and basis tend to bind more than ωB97M-V does."}], "lowest_complexes_found": [{"what": "the products' complex", "enthalpy_over_the_free_reactants_at_298_K_kJ_mol": {"ωB97M-V": -165.3, "PW6B95-D3(BJ)": -158.0, "PBE0-D3(BJ)": -161.7, "r²SCAN-D4": -160.1, "range": "7.3 kJ/mol, 5% of their mean size", "signs": "agree"}, "entropy_at_298_K_J_mol_K": -155.0, "parting": ["W–Cl 4.07 Å, order 0.00", "Al–H 4.21 Å, order 0.00"], "forming": ["W–H 1.70 Å, order 0.91", "Al–Cl 2.09 Å, order 1.19"], "other_bonds_between_the_two": ["W–Al 2.73 Å, order 0.24", "W–H 1.81 Å, order 0.62", "O–Al 1.85 Å, order 0.74"], "charge_on_the_first_reactants_atoms_e": -0.2}]}], "rates": {"no_saddle": "The methods enter only by the reaction's free energy, so their agreement says nothing of the rate's error.", "°C": [100, 200, 300, 400], "log10_rate_constant_cm3_per_molecule_and_s": {"ωB97M-V": [-12.6, -11.7, -11.1, -10.7], "PW6B95-D3(BJ)": [-13.3, -12.2, -11.6, -11.1], "PBE0-D3(BJ)": [-13.3, -12.2, -11.5, -11.1], "r²SCAN-D4": [-13.5, -12.4, -11.7, -11.2], "CCSD(T)": [-13.4, -12.3, -11.6, -11.1], "range": [0.9, 0.7, 0.6, 0.5]}, "ωB97M-V_log10_chance_per_collision": [-3.3, -2.4, -1.9, -1.5], "ωB97M-V_limited_at_300_°C_by": "the products' parting, so this is only a ceiling, and the need to line up can make the real rate far lower"}, "doubts": ["Some of these results are doubtful; see the notes after them."], "notes_on_the_results": {"doubts": ["At 100 °C and 1 bar a complex's free energy in ωB97M-V is 107 kJ/mol under both the free reactants' and the products'. So once collisions have cooled it the pair can be held there, and the products may come far more slowly than this rate, which counts only free reactants."]}, "run_times": ["search over shapes, conformers and spins, with the learned potential OrbMol-v2, 4 runs (4 to 6 atoms): 13 to 17 s each on 4 vCPUs (AMD EPYC, Intel Xeon).", "ωB97X-D3(BJ) relaxations and vibrations, and single points in four functionals, in PySCF, 4 runs (4 to 6 atoms): 15 to 121 s each on 4 vCPUs (AMD EPYC).", "search for forms with the ligands in other places, with the learned potential OrbMol-v2, 2 runs (6 atoms): 27 to 30 s each on 4 vCPUs (AMD EPYC, Intel Xeon).", "ωB97X-D3(BJ) relaxations and vibrations, and single points in four functionals, in PySCF, 2 runs (6 atoms): 46 to 85 s each on 8 vCPUs (AMD EPYC).", "search for a reaction's path, with the learned potential OrbMol-v2 (10 atoms): 166 s on 16 vCPUs (Intel Xeon).", "ωB97X-D3(BJ) single points along a path, in PySCF (10 atoms): 82 s on 8 vCPUs (AMD EPYC).", "ωB97X-D3(BJ) relaxation of a complex, its vibrations, and single points in four functionals, in PySCF, 2 runs (10 atoms): 290 to 397 s each on 8 vCPUs (AMD EPYC).", "ωB97X-V relaxation of a complex, its vibrations, and single points in four functionals, in PySCF (10 atoms): 727 s on 16 vCPUs (AMD EPYC).", "CCSD(T) in a triple-zeta basis, and MP2 in that and a quadruple-zeta one, in PySCF (6 atoms): 113 s on 8 vCPUs (AMD EPYC).", "CCSD(T) in a triple-zeta basis, and MP2 in that and a quadruple-zeta one, in PySCF, 3 runs (4 to 6 atoms): 7 to 54 s each on 4 vCPUs (AMD EPYC)."]}